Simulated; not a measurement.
{"series": "The (100) films of OsAl (CsCl type) with both faces ending in Al", "what_changes": "the thickness", "about": "These values are gathered from the members' own records, and the series may have further members that aren't given here. A pair of members is compared in the methods that have both. The methods disagree on it if two put it in opposite orders, each by more than any stated margin, and it's otherwise too close to tell if one is within that margin. Signs are counted likewise. A percentage is null where the mean size is within the margin. Agreement between methods doesn't show that they're right.", "quantities": [{"quantity": "the ballistic conductance per area along [010], in 1/(fΩ m²)", "methods_and_checks": [{"for": ["0.45 nm, of Al2Os"], "about": "Plane-wave DFT in VASP, for perfect, free-standing cuts through the crystal, relaxed in r²SCAN in their shortest repeat, and scaled to each other method's lattice. Sizes are nominal. The ballistic conductance counts the open channels at 300 K, and isn't a resistivity. It hasn't been checked against measurements."}, {"for": ["0.75 nm, of Al3Os2", "1.05 nm, of Al4Os3", "1.95 nm, of Al7Os6", "3.15 nm, of Al11Os10"], "about": "Plane-wave DFT in VASP, for perfect, free-standing cuts through the crystal, relaxed in r²SCAN in their shortest repeat, and scaled to each other method's lattice. PBEsol+SOC has spin–orbit coupling. Sizes are nominal. The ballistic conductance counts the open channels at 300 K, and isn't a resistivity. It hasn't been checked against measurements."}], "members": [{"member": "0.45 nm, of Al2Os", "note": "The density hadn't fully settled in the relaxation's last step, so the structure and the moments that are listed with it are less sure. It has moments in r²SCAN, unlike the bulk in these runs. r²SCAN tends to overestimate a metal's moments, so they may be too large or spurious.", "r²SCAN": 0.635, "PBEsol": 0.641, "RPBE": 0.632}, {"member": "0.75 nm, of Al3Os2", "r²SCAN": 0.58, "PBEsol": 0.597, "RPBE": 0.576, "PBEsol+SOC": 0.594}, {"member": "1.05 nm, of Al4Os3", "r²SCAN": 0.902, "PBEsol": 0.92, "RPBE": 0.89, "PBEsol+SOC": 0.898}, {"member": "1.95 nm, of Al7Os6", "r²SCAN": 1.04, "PBEsol": 1.04, "RPBE": 1.01, "PBEsol+SOC": 0.981}, {"member": "3.15 nm, of Al11Os10", "r²SCAN": 1.12, "PBEsol": 1.13, "RPBE": 1.1, "PBEsol+SOC": 1.03}], "agreement": {"margin": 0.04, "all methods": {"on_each_member's_sign": {"agree": 5, "disagree": 0}, "on_each_pair's_order": {"agree": 10, "disagree": 0}}, "PBEsol against r²SCAN": {"on_each_member's_sign": {"agree": 5, "disagree": 0}, "on_each_pair's_order": {"agree": 10, "disagree": 0}, "mean_difference": 0.0102, "mean_absolute_difference_as_percent_of_the_mean_size": 1.2, "mean_absolute_difference_in_changes_between_members_as_percent_of_their_mean_size": 3.2}, "RPBE against r²SCAN": {"on_each_member's_sign": {"agree": 5, "disagree": 0}, "on_each_pair's_order": {"agree": 10, "disagree": 0}, "mean_difference": -0.0138, "mean_absolute_difference_as_percent_of_the_mean_size": 1.6, "mean_absolute_difference_in_changes_between_members_as_percent_of_their_mean_size": 4.7}, "PBEsol+SOC against r²SCAN": {"on_each_member's_sign": {"agree": 4, "disagree": 0}, "on_each_pair's_order": {"agree": 6, "disagree": 0}, "mean_difference": -0.0348, "mean_absolute_difference_as_percent_of_the_mean_size": 4.6, "mean_absolute_difference_in_changes_between_members_as_percent_of_their_mean_size": 20.9}}}, {"quantity": "the ballistic conductance per area along [011], in 1/(fΩ m²)", "methods_and_checks": [{"for": ["0.45 nm, of Al2Os"], "about": "Plane-wave DFT in VASP, for perfect, free-standing cuts through the crystal, relaxed in r²SCAN in their shortest repeat, and scaled to each other method's lattice. Sizes are nominal. The ballistic conductance counts the open channels at 300 K, and isn't a resistivity. It hasn't been checked against measurements."}, {"for": ["0.75 nm, of Al3Os2", "1.05 nm, of Al4Os3", "1.95 nm, of Al7Os6", "3.15 nm, of Al11Os10"], "about": "Plane-wave DFT in VASP, for perfect, free-standing cuts through the crystal, relaxed in r²SCAN in their shortest repeat, and scaled to each other method's lattice. PBEsol+SOC has spin–orbit coupling. Sizes are nominal. The ballistic conductance counts the open channels at 300 K, and isn't a resistivity. It hasn't been checked against measurements."}], "members": [{"member": "0.45 nm, of Al2Os", "note": "The density hadn't fully settled in the relaxation's last step, so the structure and the moments that are listed with it are less sure. It has moments in r²SCAN, unlike the bulk in these runs. r²SCAN tends to overestimate a metal's moments, so they may be too large or spurious.", "r²SCAN": 0.545, "PBEsol": 0.557, "RPBE": 0.55}, {"member": "0.75 nm, of Al3Os2", "r²SCAN": 0.555, "PBEsol": 0.572, "RPBE": 0.552, "PBEsol+SOC": 0.542}, {"member": "1.05 nm, of Al4Os3", "r²SCAN": 0.885, "PBEsol": 0.91, "RPBE": 0.876, "PBEsol+SOC": 0.846}, {"member": "1.95 nm, of Al7Os6", "r²SCAN": 1.07, "PBEsol": 1.08, "RPBE": 1.05, "PBEsol+SOC": 0.962}, {"member": "3.15 nm, of Al11Os10", "r²SCAN": 1.16, "PBEsol": 1.17, "RPBE": 1.14, "PBEsol+SOC": 1.02}], "agreement": {"margin": 0.04, "all methods": {"on_each_member's_sign": {"agree": 5, "disagree": 0}, "on_each_pair's_order": {"agree": 9, "disagree": 0, "too_close_to_tell": 1}}, "PBEsol against r²SCAN": {"on_each_member's_sign": {"agree": 5, "disagree": 0}, "on_each_pair's_order": {"agree": 9, "disagree": 0, "too_close_to_tell": 1}, "mean_difference": 0.0148, "mean_absolute_difference_as_percent_of_the_mean_size": 1.8, "mean_absolute_difference_in_changes_between_members_as_percent_of_their_mean_size": 2.1}, "RPBE against r²SCAN": {"on_each_member's_sign": {"agree": 5, "disagree": 0}, "on_each_pair's_order": {"agree": 9, "disagree": 0, "too_close_to_tell": 1}, "mean_difference": -0.0094, "mean_absolute_difference_as_percent_of_the_mean_size": 1.4, "mean_absolute_difference_in_changes_between_members_as_percent_of_their_mean_size": 3.8}, "PBEsol+SOC against r²SCAN": {"on_each_member's_sign": {"agree": 4, "disagree": 0}, "on_each_pair's_order": {"agree": 6, "disagree": 0}, "mean_difference": -0.075, "mean_absolute_difference_as_percent_of_the_mean_size": 8.2, "mean_absolute_difference_in_changes_between_members_as_percent_of_their_mean_size": 22.5}}}, {"quantity": "the excess energy over the bulk and any surplus element, for the nominal surface, as a mean of both faces, in J/m²", "methods_and_checks": [{"for": ["0.45 nm, of Al2Os"], "about": "Plane-wave DFT in VASP, for perfect, free-standing cuts through the crystal, relaxed in r²SCAN in their shortest repeat, and scaled to each other method's lattice. Sizes are nominal. The ballistic conductance counts the open channels at 300 K, and isn't a resistivity. It hasn't been checked against measurements."}, {"for": ["0.75 nm, of Al3Os2", "1.05 nm, of Al4Os3", "1.95 nm, of Al7Os6", "3.15 nm, of Al11Os10"], "about": "Plane-wave DFT in VASP, for perfect, free-standing cuts through the crystal, relaxed in r²SCAN in their shortest repeat, and scaled to each other method's lattice. PBEsol+SOC has spin–orbit coupling. Sizes are nominal. The ballistic conductance counts the open channels at 300 K, and isn't a resistivity. It hasn't been checked against measurements."}], "members": [{"member": "0.45 nm, of Al2Os", "note": "The density hadn't fully settled in the relaxation's last step, so the structure and the moments that are listed with it are less sure. It has moments in r²SCAN, unlike the bulk in these runs. r²SCAN tends to overestimate a metal's moments, so they may be too large or spurious.", "r²SCAN": 1.12, "PBEsol": 1.26, "RPBE": 1.02}, {"member": "0.75 nm, of Al3Os2", "r²SCAN": 0.88, "PBEsol": 1.06, "RPBE": 0.81}, {"member": "1.05 nm, of Al4Os3", "r²SCAN": 0.93, "PBEsol": 1.11, "RPBE": 0.86}, {"member": "1.95 nm, of Al7Os6", "r²SCAN": 0.9, "PBEsol": 1.08, "RPBE": 0.83}, {"member": "3.15 nm, of Al11Os10", "r²SCAN": 0.89, "PBEsol": 1.08, "RPBE": 0.82}], "agreement": {"margin": 0.03, "all methods": {"on_each_member's_sign": {"agree": 5, "disagree": 0}, "on_each_pair's_order": {"agree": 5, "disagree": 0, "too_close_to_tell": 5}}, "PBEsol against r²SCAN": {"on_each_member's_sign": {"agree": 5, "disagree": 0}, "on_each_pair's_order": {"agree": 5, "disagree": 0, "too_close_to_tell": 5}, "mean_difference": 0.174, "mean_absolute_difference_as_percent_of_the_mean_size": 18.4, "mean_absolute_difference_in_changes_between_members_as_percent_of_their_mean_size": 19.2}, "RPBE against r²SCAN": {"on_each_member's_sign": {"agree": 5, "disagree": 0}, "on_each_pair's_order": {"agree": 6, "disagree": 0, "too_close_to_tell": 4}, "mean_difference": -0.076, "mean_absolute_difference_as_percent_of_the_mean_size": 8.1, "mean_absolute_difference_in_changes_between_members_as_percent_of_their_mean_size": 11.5}}}]}